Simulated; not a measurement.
{"material": "P-4m2 HgCdTe₂(001) [zincblende (100)] on P-3m1 MgBr₂(0001)", "family": "junctions of semiconductors and insulators", "design": {"substrate": "MgBr2", "film": "HgCdTe2", "fit": 1}, "method": "One abrupt interface between two stoichiometric slabs in vacuum, at 0 K, with the film strained to the substrate. Indices are on the axes of each space group's standard setting. Each crystal was relaxed beforehand in r²SCAN+rVV10 in VASP. The learned potential PET-MAD ranked its faces and endings, and with D3 chose the arrangement, and but for magnetic metals and some other magnets set the film's thinning and inner displacements and each slab's far face, which DFT holds as they are. r²SCAN+rVV10 in our DFT code (PAW, 480 eV, dipole correction) relaxed up to 6 Å on each side of the interface, and the same atoms of each slab alone, for up to three pairs of endings. The values are those of the pair with the highest work of separation less the cost of its two cuts, which is the potential's less what the bare slabs gain in DFT. Band edges are those of the unstrained bulk crystals in HSE06, plus any spin–orbit shift from r²SCAN in VASP, lined up by the atoms' potentials in each slab's middle, and followed to the interface along any field there.", "check_against_measurements": {"summary": "The valence offsets were compared with published measurements on 103 pairs, whatever face was measured, and the conduction offsets on 40, many of them derived from measured gaps. They were 0.91 and 0.93 eV off (root mean square). Half of the valence offsets were within 0.38 eV, but 19 missed by over 1 eV, and the worst by 3.9 eV. Sorted afterwards, those with a face that is said to be made neutral by a partly filled plane, or with a warning of a field, did no better than predicting no change, and those with a gap of over 6 eV were about 1.2 eV off. The work and the dipole are unchecked. About a fifth of the library was added after this comparison: most of its magnets, ordered alloys and semimetals, every crystal of over 24 atoms, and those with Pr, Nd or a noble gas.", "properties": {"valence offset": {"bar": "missed, with a mean error in a change of 0.92 eV, against a bar of 0.35 and 1.76 for predicting no change", "least_change_taken_as_resolved": "0.95 eV"}, "conduction offset": {"bar": "missed, with a mean error in a change of 0.70 eV, against a bar of 0.35 and 1.42 for predicting no change", "least_change_taken_as_resolved": "0.95 eV"}}}, "warnings": ["Spin–orbit coupling may close or invert HgCdTe₂'s gap, which these edges don't allow for, so they may be out by a few tenths of an eV.", "Under this face, HgCdTe₂'s ordered cell has planes with unlike shares of Hg and Cd, where a random alloy's are alike. So its bare levels and the values belong to this ordering and ending, and needn't be the alloy's.", "HgCdTe₂ is a small ordered cell, which stands for a crystal whose mixed atoms are usually disordered. Its gap and band edges may differ from a random one's by a few tenths of an eV.", "Nothing tests how far the two crystals would react in time, or whether this interface could be grown. Other faces, endings or oxygen contents can give very different values."], "caution": "Some of these results are doubtful; see the notes after them.", "substrate": {"formula": "MgBr2", "space_group": "P-3m1", "lattice_lengths_A": [3.824, 3.824, 6.25], "face": "(0001)", "cells_in_the_ending": 1, "outer_planes_before_relaxing": "Br, Mg at 1.5 Å, Br at 3.0 Å", "on_the_relaxed_bare_face": "each element's outermost atom lies at a depth of 0.0 Å for Br and 1.5 Å for Mg", "hse06_gap_eV": 5.46, "r2scan_rvv10_gap_without_spin_orbit_coupling_eV": 5.14, "spin_orbit_coupling_included": true, "bare_ionisation_energy_eV": 7.85, "bare_electron_affinity_eV": 2.39}, "film": {"formula": "HgCdTe2", "space_group": "P-4m2", "lattice_lengths_A": [4.609, 4.609, 6.555], "face": "(001)", "cells_in_the_ending": 2, "outer_planes_before_relaxing": "Hg, Te₂ at 1.6 Å", "on_the_relaxed_bare_face": "each element's outermost atom lies at a depth of 0.0 Å for Hg, 0.1 Å for Te and 1.8 Å for Cd", "note": "The lattice lengths are the unstrained crystal's, and the bare levels the strained film's.", "hse06_gap_eV": 0.43, "r2scan_rvv10_gap_without_spin_orbit_coupling_eV": 0.29, "spin_orbit_coupling_included": true, "bare_ionisation_energy_eV": 5.07, "bare_electron_affinity_eV": 4.64}, "fit": "6 cells of HgCdTe₂(001) on 10 of MgBr₂(0001), with [1-10] along [1-100], in 126.6 Å² and 186 atoms; the film is strained by +1.6% and −2.2% in the plane and +0.5% along its normal", "values": {"valence_offset_eV": 3.0, "conduction_offset_eV": -2.03, "work_of_separation_J_per_m2": 0.18, "shortest_distance_across_A": 3.48, "interface_dipole_eV": 0.22, "alignment": "straddling (type I), with the lower conduction edge in HgCdTe₂ and the higher valence edge in HgCdTe₂"}, "standard_errors": {}, "definitions": {"valence_offset_eV": "The film's valence edge less the substrate's.", "conduction_offset_eV": "The film's conduction edge less the substrate's.", "work_of_separation_J_per_m2": "The energy to part the interface into two relaxed slabs, with the film still strained.", "shortest_distance_across_A": "The shortest distance between an atom of the substrate and one of the film.", "interface_dipole_eV": "How far joining raises the film's levels against the substrate's, from where a common vacuum level puts them."}, "search": ["the learned potential PET-MAD, with D3's dispersion, relaxed 32 placings, and has a work of separation of 0.20 J/m² for this one", "MgBr₂ ends, before relaxing and in one cell of its face, in Br, Mg at 1.5 Å, Br at 3.0 Å", "HgCdTe₂(001) is made neutral by a partly filled outer plane, and ends, before relaxing and in 2 cells of its face, in Hg, Te₂ at 1.6 Å", "HgCdTe₂'s indices are on its ordered cell's axes, and its (001) is the (100) face of its parent zincblende"], "other_endings": [], "bonding": "shortest distance across 3.48 Å (Hg–Br, the film's atom first); contacts within 1.17 times their covalent radii and 0.7 Å of both atoms' shortest: none", "structure": {"cell_A": [[0.0, 6.623, 0.0], [-19.118, 0.0, 0.0], [0.0, 0.0, 56.0]], "symbols": "Br Mg Br Br Mg Br Br Mg Br Br Mg Br Br Mg Br Br Mg Br Br Mg Br Br Mg Br Br Mg Br Br Mg Br Br Mg Br Br Mg Br Br Mg Br Br Mg Br Br Mg Br Br Mg Br Br Mg Br Br Mg Br Br Mg Br Br Mg Br Br Mg Br Br Mg Br Br Mg Br Br Mg Br Br Mg Br Br Mg Br Br Mg Br Br Mg Br Br Mg Br Br Mg Br Hg Te Te Cd Cd Te Te Hg Hg Te Te Cd Cd Te Te Hg Hg Te Te Cd Cd Te Te Hg Hg Te Te Cd Cd Te Te Hg Hg Te Te Cd Cd Te Te Hg Hg Te Te Cd Cd Te Te Hg Hg Te Te Cd Cd Te Te Hg Hg Te Te Cd Cd Te Te Hg Hg Te Te Cd Cd Te Te Hg Hg Te Te Cd Cd Te Te Hg Hg Te Te Cd Cd Te Te Hg Hg Te Te Cd Cd Te Te Hg", "substrate_atoms": 90, "positions_from_the_learned_potential_A": [[-13.38, 1.1, 6.83], [-15.29, 0.0, 8.33], [-15.29, 2.21, 9.82], [-13.38, 1.1, 13.08], [-15.29, 0.0, 14.58], [-15.29, 2.21, 16.08], [-13.39, 1.09, 19.29], [-15.31, 0.01, 20.77], [-15.31, 2.2, 22.28], [-15.29, 4.42, 6.83], [-17.21, 3.31, 8.33], [-17.2, 5.52, 9.82], [-15.29, 4.42, 13.08], [-17.21, 3.31, 14.58], [-17.21, 5.52, 16.08], [-15.31, 4.42, 19.3], [-17.22, 3.3, 20.79], [-17.22, 5.53, 22.29], [-9.56, 1.1, 6.83], [-11.47, 0.0, 8.33], [-11.47, 2.21, 9.82], [-9.56, 1.1, 13.08], [-11.47, 6.62, 14.58], [-11.47, 2.21, 16.08], [-9.57, 1.11, 19.3], [-11.48, 6.62, 20.78], [-11.49, 2.19, 22.3], [-11.47, 4.42, 6.83], [-13.38, 3.31, 8.33], [-13.38, 5.52, 9.82], [-11.47, 4.42, 13.08], [-13.38, 3.31, 14.58], [-13.38, 5.52, 16.08], [-11.48, 4.41, 19.3], [-13.4, 3.29, 20.77], [-13.39, 5.49, 22.29], [-5.73, 1.1, 6.83], [-7.65, 0.0, 8.33], [-7.64, 2.21, 9.82], [-5.74, 1.1, 13.08], [-7.65, 0.0, 14.58], [-7.65, 2.21, 16.08], [-5.75, 1.09, 19.28], [-7.67, 0.01, 20.78], [-7.65, 2.22, 22.29], [-7.65, 4.42, 6.83], [-9.56, 3.31, 8.33], [-9.56, 5.52, 9.82], [-7.65, 4.42, 13.08], [-9.56, 3.31, 14.58], [-9.56, 5.52, 16.08], [-7.66, 4.42, 19.3], [-9.57, 3.31, 20.8], [-9.57, 5.53, 22.31], [-1.91, 1.1, 6.83], [-3.82, 0.0, 8.33], [-3.82, 2.21, 9.82], [-1.91, 1.1, 13.08], [-3.82, 0.0, 14.58], [-3.82, 2.21, 16.08], [-1.91, 1.1, 19.29], [-3.82, 0.0, 20.76], [-3.84, 2.18, 22.28], [-3.82, 4.42, 6.83], [-5.74, 3.31, 8.33], [-5.73, 5.52, 9.82], [-3.82, 4.42, 13.08], [-5.74, 3.31, 14.58], [-5.74, 5.52, 16.08], [-3.83, 4.41, 19.29], [-5.75, 3.29, 20.77], [-5.74, 5.52, 22.28], [-17.2, 1.1, 6.83], [-19.12, 0.0, 8.33], [-19.12, 2.21, 9.82], [-17.21, 1.1, 13.08], [0.0, 0.0, 14.58], [-0.0, 2.21, 16.08], [-17.22, 1.1, 19.29], [-0.02, 0.01, 20.78], [-0.01, 2.21, 22.3], [-19.12, 4.42, 6.83], [-1.91, 3.31, 8.33], [-1.91, 5.52, 9.82], [-0.0, 4.42, 13.08], [-1.91, 3.31, 14.58], [-1.91, 5.52, 16.08], [-0.01, 4.41, 19.3], [-1.92, 3.31, 20.78], [-1.93, 5.5, 22.3], [-15.41, 2.17, 49.17], [-10.88, 0.29, 49.06], [-13.57, 4.06, 49.05], [-15.42, 5.48, 47.37], [-12.23, 2.17, 47.34], [-13.83, 0.51, 45.71], [-10.61, 3.82, 45.71], [-15.4, 2.17, 44.06], [-12.22, 5.48, 44.06], [-10.63, 0.51, 42.4], [-13.81, 3.82, 42.4], [-15.4, 5.48, 40.76], [-12.22, 2.17, 40.76], [-13.81, 0.51, 39.12], [-10.63, 3.82, 39.12], [-15.4, 2.17, 37.47], [-12.22, 5.48, 37.47], [-10.63, 0.51, 35.81], [-13.81, 3.82, 35.81], [-15.4, 5.48, 34.17], [-12.22, 2.17, 34.17], [-13.81, 0.51, 32.53], [-10.63, 3.82, 32.53], [-15.4, 2.17, 30.88], [-12.22, 5.48, 30.88], [-10.64, 0.51, 29.23], [-13.8, 3.82, 29.23], [-15.4, 5.47, 27.58], [-12.21, 2.18, 27.56], [-14.05, 0.75, 25.9], [-10.38, 3.6, 25.87], [-12.22, 5.49, 25.7], [-9.04, 2.17, 49.17], [-4.51, 0.29, 49.06], [-7.2, 4.06, 49.05], [-9.05, 5.48, 47.37], [-5.86, 2.17, 47.34], [-7.46, 0.51, 45.71], [-4.24, 3.82, 45.71], [-9.03, 2.17, 44.06], [-5.85, 5.48, 44.06], [-4.25, 0.51, 42.4], [-7.44, 3.82, 42.4], [-9.03, 5.48, 40.76], [-5.85, 2.17, 40.76], [-7.44, 0.51, 39.12], [-4.25, 3.82, 39.12], [-9.03, 2.17, 37.47], [-5.85, 5.48, 37.47], [-4.25, 0.51, 35.81], [-7.44, 3.82, 35.81], [-9.03, 5.48, 34.17], [-5.85, 2.17, 34.17], [-7.44, 0.51, 32.53], [-4.25, 3.82, 32.53], [-9.03, 2.17, 30.88], [-5.85, 5.48, 30.88], [-4.26, 0.51, 29.24], [-7.42, 3.82, 29.24], [-9.04, 5.46, 27.6], [-5.84, 2.16, 27.56], [-7.7, 0.73, 25.92], [-4.0, 3.6, 25.91], [-5.85, 5.47, 25.73], [-2.66, 2.17, 49.17], [-17.25, 0.29, 49.06], [-0.83, 4.06, 49.05], [-2.67, 5.48, 47.37], [-18.6, 2.17, 47.34], [-1.09, 0.51, 45.71], [-16.99, 3.82, 45.71], [-2.66, 2.17, 44.06], [-18.59, 5.48, 44.06], [-17.0, 0.51, 42.4], [-1.07, 3.82, 42.4], [-2.66, 5.48, 40.76], [-18.59, 2.17, 40.76], [-1.07, 0.51, 39.12], [-17.0, 3.82, 39.12], [-2.66, 2.17, 37.47], [-18.59, 5.48, 37.47], [-17.0, 0.51, 35.81], [-1.07, 3.82, 35.81], [-2.66, 5.48, 34.17], [-18.59, 2.17, 34.17], [-1.07, 0.51, 32.53], [-17.0, 3.82, 32.53], [-2.66, 2.17, 30.88], [-18.59, 5.48, 30.88], [-17.01, 0.5, 29.23], [-1.05, 3.82, 29.23], [-2.66, 5.48, 27.6], [-18.59, 2.16, 27.56], [-1.31, 0.73, 25.88], [-16.76, 3.58, 25.88], [-18.6, 5.46, 25.7]], "relaxed_positions_A": [[-13.38, 1.1, 6.83], [-15.29, 0.0, 8.33], [-15.29, 2.21, 9.82], [-13.38, 1.1, 13.08], [-15.29, 0.0, 14.58], [-15.29, 2.21, 16.08], [-13.39, 1.09, 19.29], [-15.31, 0.01, 20.79], [-15.3, 2.2, 22.29], [-15.29, 4.42, 6.83], [-17.21, 3.31, 8.33], [-17.2, 5.52, 9.82], [-15.29, 4.42, 13.08], [-17.21, 3.31, 14.58], [-17.21, 5.52, 16.08], [-15.31, 4.42, 19.3], [-17.22, 3.31, 20.81], [-17.21, 5.54, 22.3], [-9.56, 1.1, 6.83], [-11.47, 0.0, 8.33], [-11.47, 2.21, 9.82], [-9.56, 1.1, 13.08], [-11.47, 6.62, 14.58], [-11.47, 2.21, 16.08], [-9.57, 1.11, 19.3], [-11.48, 6.62, 20.8], [-11.49, 2.19, 22.3], [-11.47, 4.42, 6.83], [-13.38, 3.31, 8.33], [-13.38, 5.52, 9.82], [-11.47, 4.42, 13.08], [-13.38, 3.31, 14.58], [-13.38, 5.52, 16.08], [-11.47, 4.41, 19.31], [-13.39, 3.29, 20.79], [-13.39, 5.5, 22.29], [-5.73, 1.1, 6.83], [-7.65, 0.0, 8.33], [-7.64, 2.21, 9.82], [-5.74, 1.1, 13.08], [-7.65, 0.0, 14.58], [-7.65, 2.21, 16.08], [-5.75, 1.09, 19.28], [-7.67, 0.01, 20.8], [-7.65, 2.22, 22.29], [-7.65, 4.42, 6.83], [-9.56, 3.31, 8.33], [-9.56, 5.52, 9.82], [-7.65, 4.42, 13.08], [-9.56, 3.31, 14.58], [-9.56, 5.52, 16.08], [-7.67, 4.42, 19.3], [-9.57, 3.31, 20.82], [-9.57, 5.53, 22.31], [-1.91, 1.1, 6.83], [-3.82, 0.0, 8.33], [-3.82, 2.21, 9.82], [-1.91, 1.1, 13.08], [-3.82, 0.0, 14.58], [-3.82, 2.21, 16.08], [-1.91, 1.1, 19.29], [-3.82, -0.01, 20.78], [-3.84, 2.18, 22.27], [-3.82, 4.42, 6.83], [-5.74, 3.31, 8.33], [-5.73, 5.52, 9.82], [-3.82, 4.42, 13.08], [-5.74, 3.31, 14.58], [-5.74, 5.52, 16.08], [-3.83, 4.41, 19.29], [-5.75, 3.29, 20.78], [-5.74, 5.51, 22.28], [-17.2, 1.1, 6.83], [-19.12, 0.0, 8.33], [-19.12, 2.21, 9.82], [-17.21, 1.1, 13.08], [0.0, 0.0, 14.58], [0.0, 2.21, 16.08], [-17.22, 1.1, 19.3], [-0.01, 0.0, 20.81], [-0.01, 2.21, 22.31], [-19.12, 4.42, 6.83], [-1.91, 3.31, 8.33], [-1.91, 5.52, 9.82], [0.0, 4.42, 13.08], [-1.91, 3.31, 14.58], [-1.91, 5.52, 16.08], [-0.01, 4.41, 19.31], [-1.92, 3.3, 20.8], [-1.93, 5.5, 22.3], [-15.41, 2.17, 49.18], [-10.88, 0.29, 49.07], [-13.57, 4.06, 49.06], [-15.42, 5.48, 47.38], [-12.23, 2.17, 47.34], [-13.83, 0.51, 45.72], [-10.61, 3.82, 45.72], [-15.4, 2.17, 44.06], [-12.22, 5.48, 44.06], [-10.62, 0.51, 42.41], [-13.81, 3.82, 42.41], [-15.4, 5.48, 40.77], [-12.22, 2.17, 40.77], [-13.81, 0.51, 39.13], [-10.62, 3.82, 39.13], [-15.4, 2.17, 37.47], [-12.22, 5.48, 37.47], [-10.62, 0.51, 35.82], [-13.81, 3.82, 35.82], [-15.4, 5.48, 34.18], [-12.22, 2.17, 34.18], [-13.81, 0.51, 32.54], [-10.62, 3.82, 32.54], [-15.4, 2.17, 30.88], [-12.22, 5.48, 30.88], [-10.65, 0.51, 29.24], [-13.8, 3.83, 29.23], [-15.4, 5.47, 27.59], [-12.21, 2.17, 27.58], [-14.05, 0.74, 25.9], [-10.37, 3.6, 25.9], [-12.21, 5.48, 25.72], [-9.04, 2.17, 49.18], [-4.51, 0.29, 49.07], [-7.2, 4.06, 49.06], [-9.05, 5.48, 47.38], [-5.86, 2.17, 47.34], [-7.46, 0.51, 45.72], [-4.24, 3.82, 45.72], [-9.03, 2.17, 44.06], [-5.85, 5.48, 44.06], [-4.25, 0.51, 42.41], [-7.44, 3.82, 42.41], [-9.03, 5.48, 40.77], [-5.85, 2.17, 40.77], [-7.44, 0.51, 39.13], [-4.25, 3.82, 39.13], [-9.03, 2.17, 37.47], [-5.85, 5.48, 37.47], [-4.25, 0.51, 35.82], [-7.44, 3.82, 35.82], [-9.03, 5.48, 34.18], [-5.85, 2.17, 34.18], [-7.44, 0.51, 32.54], [-4.25, 3.82, 32.54], [-9.03, 2.17, 30.88], [-5.85, 5.48, 30.88], [-4.27, 0.51, 29.24], [-7.42, 3.82, 29.24], [-9.04, 5.47, 27.62], [-5.84, 2.16, 27.58], [-7.7, 0.73, 25.92], [-4.0, 3.6, 25.92], [-5.85, 5.48, 25.76], [-2.66, 2.17, 49.18], [-17.25, 0.29, 49.07], [-0.82, 4.06, 49.06], [-2.67, 5.48, 47.38], [-18.6, 2.17, 47.34], [-1.09, 0.51, 45.72], [-16.99, 3.82, 45.72], [-2.66, 2.17, 44.06], [-18.59, 5.48, 44.06], [-17.0, 0.51, 42.41], [-1.07, 3.82, 42.41], [-2.66, 5.48, 40.77], [-18.59, 2.17, 40.77], [-1.07, 0.51, 39.13], [-17.0, 3.82, 39.13], [-2.66, 2.17, 37.47], [-18.59, 5.48, 37.47], [-17.0, 0.51, 35.82], [-1.07, 3.82, 35.82], [-2.66, 5.48, 34.18], [-18.59, 2.17, 34.18], [-1.07, 0.51, 32.54], [-17.0, 3.82, 32.54], [-2.66, 2.17, 30.88], [-18.59, 5.48, 30.88], [-17.01, 0.5, 29.23], [-1.05, 3.82, 29.24], [-2.65, 5.48, 27.62], [-18.59, 2.16, 27.58], [-1.32, 0.74, 25.89], [-16.76, 3.59, 25.89], [-18.6, 5.47, 25.72]], "largest_force_eV_per_A": 0.012}, "notes_on_the_results": {"warnings": ["HgCdTe₂'s bare levels, and so the dipole, are those of its partly filled plane, and may be far from a real surface's. So may the line-up, where the crystals hardly bond.", "The joined cell has rearranged, moving an atom of Hg in HgCdTe₂ by 1.5 Å, and another search could end elsewhere.", "Alone, the slab of HgCdTe₂ has rearranged, moving an atom of Hg by 1.5 Å, much as in the joined cell. Its bare levels are that slab's, and the work is measured against it."]}, "run_times": ["structure search with the learned potential PET-MAD and D3 (186 atoms): 251 s on 16 vCPUs (AMD EPYC).", "r²SCAN+rVV10 potentials and edges of a bulk crystal in our DFT code, 2 runs (3 to 4 atoms): 4 s each on 16 vCPUs (AMD EPYC).", "HSE06 band edges of a bulk crystal in our DFT code, 2 runs (3 to 4 atoms): 5 to 8 s each on 16 vCPUs (AMD EPYC).", "r²SCAN+rVV10 relaxation of a slab in our DFT code, 3 runs (90 to 186 atoms): 195 to 939 s each on 16 vCPUs (Intel Xeon).", "r²SCAN+rVV10 single point of a slab in our DFT code, 3 runs (90 to 186 atoms): 209 to 473 s each on 16 vCPUs (Intel Xeon)."]}